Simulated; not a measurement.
{"series": "Al3Li (L12) with any excess held in solution", "what_changes": "the composition", "about": "These values are gathered from the members' own records, and the series may have further members that aren't given here. A pair of members is compared in the methods that have both. The methods disagree on it if two put it in opposite orders, each by more than any stated margin, and it's otherwise too close to tell if one is within that margin. Signs are counted likewise. A percentage is null where the mean size is within the margin. Agreement between methods doesn't show that they're right.", "quantities": [{"quantity": "the activation energy for carrying Al through the bulk, in the direction where it's least, in eV", "methods_and_checks": ["Plane-wave DFT, on the structures of each member's meta-GGA, which began from a learned potential's search. PBEsol and RPBE are single points. An activation energy is the slope of the net transport's Arrhenius plot at 300 °C, with dilute defects in equilibrium, and includes their formation. In a compound a tracer's can be lower. This method missed its lab check. The main method differed from the measured values of 12 energies of vacancies' formation and migration by 12% on average; 5 elements' activation energies of self-diffusion by 3% on average; 5 elements' diffusion coefficients at high temperatures by a factor of 6.9 on average (all too low); 7 tracers' activation energies in compounds by 27% on average (5 too high); and 4 tracers' diffusion coefficients in compounds by a factor of 110 on average (all too low). Those are in Al, Co, Cu, Mo, MoSi2, Ni2Si, Ni3Al, NiAl, TiAl and W, and we found no firm value for Ru, Rh or Ir. Only the compounds' tracers were outside our limits. Compounds were taken as exactly stoichiometric, though a slight excess of one element can move their energies by more than these misses."], "members": [{"member": "0.2 at.% more Li", "r²SCAN": 1.65, "PBEsol": 1.62, "RPBE": 1.51}, {"member": "stoichiometric", "r²SCAN": 1.68, "PBEsol": 1.64, "RPBE": 1.52}, {"member": "0.2 at.% more Al", "r²SCAN": 1.71, "PBEsol": 1.66, "RPBE": 1.54}], "agreement": {"margin": 0.05, "all methods": {"on_each_member's_sign": {"agree": 3, "disagree": 0}, "on_each_pair's_order": {"agree": 0, "disagree": 0, "too_close_to_tell": 3}}, "PBEsol against r²SCAN": {"on_each_member's_sign": {"agree": 3, "disagree": 0}, "on_each_pair's_order": {"agree": 0, "disagree": 0, "too_close_to_tell": 3}, "mean_difference": -0.04, "mean_absolute_difference_as_percent_of_the_mean_size": 2.4, "mean_absolute_difference_in_changes_between_members_as_percent_of_their_mean_size": null}, "RPBE against r²SCAN": {"on_each_member's_sign": {"agree": 3, "disagree": 0}, "on_each_pair's_order": {"agree": 0, "disagree": 0, "too_close_to_tell": 3}, "mean_difference": -0.157, "mean_absolute_difference_as_percent_of_the_mean_size": 9.3, "mean_absolute_difference_in_changes_between_members_as_percent_of_their_mean_size": null}}}, {"quantity": "the activation energy for carrying Li through the bulk, in the direction where it's least, in eV", "methods_and_checks": ["Plane-wave DFT, on the structures of each member's meta-GGA, which began from a learned potential's search. PBEsol and RPBE are single points. An activation energy is the slope of the net transport's Arrhenius plot at 300 °C, with dilute defects in equilibrium, and includes their formation. In a compound a tracer's can be lower. This method missed its lab check. The main method differed from the measured values of 12 energies of vacancies' formation and migration by 12% on average; 5 elements' activation energies of self-diffusion by 3% on average; 5 elements' diffusion coefficients at high temperatures by a factor of 6.9 on average (all too low); 7 tracers' activation energies in compounds by 27% on average (5 too high); and 4 tracers' diffusion coefficients in compounds by a factor of 110 on average (all too low). Those are in Al, Co, Cu, Mo, MoSi2, Ni2Si, Ni3Al, NiAl, TiAl and W, and we found no firm value for Ru, Rh or Ir. Only the compounds' tracers were outside our limits. Compounds were taken as exactly stoichiometric, though a slight excess of one element can move their energies by more than these misses."], "members": [{"member": "0.2 at.% more Li", "r²SCAN": 1.82, "PBEsol": 1.87, "RPBE": 1.75}, {"member": "stoichiometric", "r²SCAN": 1.93, "PBEsol": 1.87, "RPBE": 1.75}, {"member": "0.2 at.% more Al", "r²SCAN": 1.96, "PBEsol": 1.85, "RPBE": 1.72}], "agreement": {"margin": 0.05, "all methods": {"on_each_member's_sign": {"agree": 3, "disagree": 0}, "on_each_pair's_order": {"agree": 0, "disagree": 0, "too_close_to_tell": 3}}, "PBEsol against r²SCAN": {"on_each_member's_sign": {"agree": 3, "disagree": 0}, "on_each_pair's_order": {"agree": 0, "disagree": 0, "too_close_to_tell": 3}, "mean_difference": -0.04, "mean_absolute_difference_as_percent_of_the_mean_size": 3.9, "mean_absolute_difference_in_changes_between_members_as_percent_of_their_mean_size": 114.3}, "RPBE against r²SCAN": {"on_each_member's_sign": {"agree": 3, "disagree": 0}, "on_each_pair's_order": {"agree": 0, "disagree": 0, "too_close_to_tell": 3}, "mean_difference": -0.163, "mean_absolute_difference_as_percent_of_the_mean_size": 8.6, "mean_absolute_difference_in_changes_between_members_as_percent_of_their_mean_size": 121.4}}}, {"quantity": "the activation energy for carrying whole formula units through the bulk, in the direction where it's least, in eV", "methods_and_checks": ["Plane-wave DFT, on the structures of each member's meta-GGA, which began from a learned potential's search. PBEsol and RPBE are single points. An activation energy is the slope of the net transport's Arrhenius plot at 300 °C, with dilute defects in equilibrium, and includes their formation. In a compound a tracer's can be lower. This method missed its lab check. The main method differed from the measured values of 12 energies of vacancies' formation and migration by 12% on average; 5 elements' activation energies of self-diffusion by 3% on average; 5 elements' diffusion coefficients at high temperatures by a factor of 6.9 on average (all too low); 7 tracers' activation energies in compounds by 27% on average (5 too high); and 4 tracers' diffusion coefficients in compounds by a factor of 110 on average (all too low). Those are in Al, Co, Cu, Mo, MoSi2, Ni2Si, Ni3Al, NiAl, TiAl and W, and we found no firm value for Ru, Rh or Ir. Only the compounds' tracers were outside our limits. Compounds were taken as exactly stoichiometric, though a slight excess of one element can move their energies by more than these misses."], "members": [{"member": "0.2 at.% more Li", "r²SCAN": 1.77, "PBEsol": 1.76, "RPBE": 1.63}, {"member": "stoichiometric", "r²SCAN": 1.85, "PBEsol": 1.75, "RPBE": 1.62}, {"member": "0.2 at.% more Al", "r²SCAN": 1.87, "PBEsol": 1.73, "RPBE": 1.6}], "agreement": {"margin": 0.05, "all methods": {"on_each_member's_sign": {"agree": 3, "disagree": 0}, "on_each_pair's_order": {"agree": 0, "disagree": 0, "too_close_to_tell": 3}}, "PBEsol against r²SCAN": {"on_each_member's_sign": {"agree": 3, "disagree": 0}, "on_each_pair's_order": {"agree": 0, "disagree": 0, "too_close_to_tell": 3}, "mean_difference": -0.0833, "mean_absolute_difference_as_percent_of_the_mean_size": 4.6, "mean_absolute_difference_in_changes_between_members_as_percent_of_their_mean_size": 130.0}, "RPBE against r²SCAN": {"on_each_member's_sign": {"agree": 3, "disagree": 0}, "on_each_pair's_order": {"agree": 0, "disagree": 0, "too_close_to_tell": 3}, "mean_difference": -0.213, "mean_absolute_difference_as_percent_of_the_mean_size": 11.7, "mean_absolute_difference_in_changes_between_members_as_percent_of_their_mean_size": 130.0}}}]}